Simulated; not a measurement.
{"material": "Fm-3m PbSe(100) on Fm-3m MgO(100)", "family": "junctions of semiconductors and insulators", "design": {"substrate": "MgO", "film": "PbSe", "fit": 1}, "method": "One abrupt interface between two stoichiometric slabs in vacuum, at 0 K, with the film strained to the substrate. Indices are on the axes of each space group's standard setting. Each crystal was relaxed beforehand in r²SCAN+rVV10 in VASP. The learned potential PET-MAD ranked its faces and endings, and with D3 chose the arrangement, and but for magnetic metals and some other magnets set the film's thinning and inner displacements and each slab's far face, which DFT holds as they are. r²SCAN+rVV10 in our DFT code (PAW, 480 eV, dipole correction) relaxed up to 6 Å on each side of the interface, and the same atoms of each slab alone, for up to three pairs of endings. The values are those of the pair with the highest work of separation less the cost of its two cuts, which is the potential's less what the bare slabs gain in DFT. Band edges are those of the unstrained bulk crystals in HSE06, plus any spin–orbit shift, lined up by the atoms' potentials in each slab's middle, and followed to the interface along any field there. The spin–orbit shifts of PbSe are HSE06's own, on that build. They're how far the whole zone's edges move, against the mean potential, when the coupling is turned on.", "check_against_measurements": {"summary": "The valence offsets were compared with published measurements on 103 pairs, whatever face was measured, and the conduction offsets on 40, many of them derived from measured gaps. They were 0.91 and 0.93 eV off (root mean square). Half of the valence offsets were within 0.38 eV, but 19 missed by over 1 eV, and the worst by 3.9 eV. Sorted afterwards, those with a face that is said to be made neutral by a partly filled plane, or with a warning of a field, did no better than predicting no change, and those with a gap of over 6 eV were about 1.2 eV off. The work and the dipole are unchecked. About a fifth of the library was added after this comparison: most of its magnets, ordered alloys and semimetals, every crystal of over 24 atoms, and those with Pr, Nd or a noble gas.", "properties": {"valence offset": {"bar": "missed, with a mean error in a change of 0.92 eV, against a bar of 0.35 and 1.76 for predicting no change", "least_change_taken_as_resolved": "0.95 eV"}, "conduction offset": {"bar": "missed, with a mean error in a change of 0.70 eV, against a bar of 0.35 and 1.42 for predicting no change", "least_change_taken_as_resolved": "0.95 eV"}}}, "known_limit": "Our DFT code often warns that a k-mesh, which is shifted off Γ, lacks the crystal's symmetry. For 107 bulk crystals with that warning, the HSE06 gaps were within 0.1 eV of VASP's. Its effect on the slabs is untested.", "warnings": ["Nothing tests how far the two crystals would react in time, or whether this interface could be grown. Other faces, endings or oxygen contents can give very different values."], "caution": "Some of these results are doubtful; see the notes after them.", "substrate": {"formula": "MgO", "space_group": "Fm-3m", "lattice_lengths_A": [4.185, 4.185, 4.185], "face": "(100)", "cells_in_the_ending": 1, "outer_planes_before_relaxing": "MgO, MgO at 2.1 Å", "on_the_relaxed_bare_face": "each element's outermost atom lies at a depth of 0.0 Å for O and 0.0 Å for Mg", "hse06_gap_eV": 6.69, "r2scan_rvv10_gap_without_spin_orbit_coupling_eV": 5.78, "spin_orbit_coupling_included": false, "bare_ionisation_energy_eV": 6.32, "bare_electron_affinity_eV": -0.37}, "film": {"formula": "PbSe", "space_group": "Fm-3m", "lattice_lengths_A": [6.145, 6.145, 6.145], "face": "(100)", "cells_in_the_ending": 1, "outer_planes_before_relaxing": "PbSe, PbSe at 3.1 Å", "on_the_relaxed_bare_face": "each element's outermost atom lies at a depth of 0.0 Å for Pb and 0.0 Å for Se", "note": "The lattice lengths are the unstrained crystal's, and the bare levels the strained film's.", "hse06_gap_eV": 0.15, "r2scan_rvv10_gap_without_spin_orbit_coupling_eV": 0.57, "spin_orbit_coupling_included": true, "bare_ionisation_energy_eV": 4.29, "bare_electron_affinity_eV": 4.14}, "fit": "1 cell of PbSe(100) on 2 of MgO(100), with [01-1] along [001], in 17.5 Å² and 52 atoms; the film is strained by −3.7% and −3.7% in the plane and +1.0% along its normal", "values": {"valence_offset_eV": 1.9, "conduction_offset_eV": -4.63, "work_of_separation_J_per_m2": 0.48, "shortest_distance_across_A": 3.12, "interface_dipole_eV": -0.12, "alignment": "straddling (type I), with the lower conduction edge in PbSe and the higher valence edge in PbSe"}, "standard_errors": {}, "definitions": {"valence_offset_eV": "The film's valence edge less the substrate's.", "conduction_offset_eV": "The film's conduction edge less the substrate's.", "work_of_separation_J_per_m2": "The energy to part the interface into two relaxed slabs, with the film still strained.", "shortest_distance_across_A": "The shortest distance between an atom of the substrate and one of the film.", "interface_dipole_eV": "How far joining raises the film's levels against the substrate's, from where a common vacuum level puts them."}, "search": ["the learned potential PET-MAD, with D3's dispersion, relaxed 32 placings, and has a work of separation of 0.62 J/m² for this one", "MgO ends, before relaxing and in one cell of its face, in MgO, MgO at 2.1 Å", "PbSe ends, before relaxing and in one cell of its face, in PbSe, PbSe at 3.1 Å"], "other_endings": [], "bonding": "shortest distance across 3.12 Å (Se–Mg, the film's atom first); contacts within 1.17 times their covalent radii and 0.7 Å of both atoms' shortest: Pb–Mg 5.7 per nm² at 3.16 Å", "structure": {"cell_A": [[2.959, 2.959, 0.0], [-2.959, 2.959, 0.0], [0.0, 0.0, 56.0]], "symbols": "Mg O Mg O Mg O Mg O Mg O Mg O Mg O Mg O Mg O Mg O Mg O Mg O Mg O Mg O Mg O Mg O Mg O Mg O Pb Se Pb Se Pb Se Pb Se Pb Se Pb Se Pb Se Pb Se", "substrate_atoms": 36, "positions_from_the_learned_potential_A": [[2.96, 2.96, 7.3], [1.48, 1.48, 7.28], [1.48, 1.48, 9.39], [2.96, 2.96, 9.4], [2.96, 2.96, 11.48], [1.48, 1.48, 11.5], [1.48, 1.48, 13.58], [0.0, 2.96, 13.58], [0.0, 0.0, 15.67], [1.48, 1.48, 15.67], [1.48, 1.48, 17.76], [-0.0, 2.96, 17.76], [-2.96, 2.96, 19.87], [1.48, 1.48, 19.84], [-1.48, 4.44, 21.97], [-2.96, 2.96, 21.93], [-2.95, 2.96, 23.98], [-1.48, 4.44, 24.05], [-0.0, 2.96, 7.3], [1.48, 4.44, 7.28], [1.48, 4.44, 9.39], [-0.0, 2.96, 9.4], [-0.0, 2.96, 11.48], [1.48, 4.44, 11.5], [-1.48, 1.48, 13.58], [-2.96, 2.96, 13.58], [-0.0, 2.96, 15.67], [-1.48, 1.48, 15.67], [1.48, 4.44, 17.76], [2.96, 2.96, 17.76], [0.0, 2.96, 19.87], [-1.48, 1.48, 19.84], [-1.48, 1.48, 21.97], [0.0, 2.96, 21.94], [0.0, 2.96, 24.16], [-1.48, 1.48, 24.05], [-0.02, 2.94, 48.72], [-0.01, 5.9, 48.71], [2.93, 2.96, 45.78], [-0.03, 2.96, 45.79], [-0.03, 2.96, 42.58], [2.93, 2.96, 42.58], [2.93, 2.96, 39.48], [-0.03, 2.96, 39.48], [-0.03, 2.96, 36.38], [2.93, 2.96, 36.38], [2.93, 2.96, 33.27], [-0.03, 2.96, 33.27], [-0.02, 2.95, 30.11], [2.94, 2.95, 30.01], [2.94, 2.96, 27.13], [-0.0, 2.96, 27.15]], "relaxed_positions_A": [[2.96, 2.96, 7.3], [1.48, 1.48, 7.28], [1.48, 1.48, 9.39], [2.96, 2.96, 9.4], [2.96, 2.96, 11.48], [1.48, 1.48, 11.5], [1.48, 1.48, 13.58], [0.0, 2.96, 13.58], [0.0, 0.0, 15.67], [1.48, 1.48, 15.67], [1.48, 1.48, 17.76], [0.0, 2.96, 17.76], [-2.96, 2.96, 19.86], [1.48, 1.48, 19.86], [-1.48, 4.44, 21.97], [-2.96, 2.96, 21.95], [-2.96, 2.96, 23.99], [-1.48, 4.44, 24.09], [-0.0, 2.96, 7.3], [1.48, 4.44, 7.28], [1.48, 4.44, 9.39], [-0.0, 2.96, 9.4], [-0.0, 2.96, 11.48], [1.48, 4.44, 11.5], [-1.48, 1.48, 13.58], [-2.96, 2.96, 13.58], [0.0, 2.96, 15.67], [-1.48, 1.48, 15.67], [1.48, 4.44, 17.76], [2.96, 2.96, 17.76], [-0.0, 2.96, 19.87], [-1.48, 1.48, 19.86], [-1.48, 1.48, 21.97], [-0.0, 2.96, 21.97], [-0.0, 2.96, 24.13], [-1.48, 1.48, 24.09], [-0.01, 2.94, 48.74], [-0.0, 5.9, 48.74], [2.94, 2.96, 45.8], [-0.02, 2.96, 45.81], [-0.02, 2.95, 42.6], [2.94, 2.95, 42.6], [2.94, 2.95, 39.5], [-0.02, 2.95, 39.5], [-0.02, 2.95, 36.4], [2.94, 2.95, 36.4], [2.94, 2.95, 33.29], [-0.02, 2.95, 33.29], [-0.02, 2.95, 30.15], [2.94, 2.95, 30.08], [2.93, 2.96, 27.15], [-0.02, 2.96, 27.25]], "largest_force_eV_per_A": 0.039}, "notes_on_the_results": {"warnings": ["Spin–orbit coupling may close or invert PbSe's gap, so its edges may be out by a few tenths of an eV.", "The comparison with measurements had no search of the whole zone, and took every spin–orbit shift from r²SCAN, so it doesn't test how the edges of PbSe are found here."]}, "run_times": ["structure search with the learned potential PET-MAD and D3 (52 atoms): 105 s on 16 vCPUs (AMD EPYC).", "r²SCAN+rVV10 potentials and edges of a bulk crystal in our DFT code, 2 runs (2 atoms): 4 to 6 s each on 16 vCPUs (AMD EPYC, Intel Xeon).", "HSE06 band edges of a bulk crystal in our DFT code, 2 runs (2 atoms): 4 to 6 s each on 16 vCPUs (AMD EPYC).", "r²SCAN+rVV10 relaxation of a slab in our DFT code, 3 runs (16 to 52 atoms): 14 to 108 s each on 16 vCPUs (AMD EPYC).", "r²SCAN+rVV10 single point of a slab in our DFT code, 3 runs (16 to 52 atoms): 10 to 45 s each on 16 vCPUs (AMD EPYC, Intel Xeon).", "HSE06 band edges of MgO, at listed points and over the zone, in our DFT code (2 atoms): 10 s on 16 vCPUs (Intel Xeon).", "HSE06 band edges of PbSe, at listed points and over the zone, in our DFT code (2 atoms): 9 s on 16 vCPUs (Intel Xeon).", "HSE06 band edges of PbSe over the zone, without and with spin–orbit coupling, each started from r²SCAN, in our DFT code (2 atoms): 41 s on 16 vCPUs (Intel Xeon)."]}